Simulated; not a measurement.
{"property": "cleavage with guests", "host": "RuAl", "host_structure": "B2", "plane": "(1 1 0)", "guest": "Nb on Al sites", "coverage": "1.99 per nm², which is 1 in 4 of the plane's own cells", "series": ["The cleavage of B2 RuAl on (1 1 0), with guests on Al sites, 1 in 4 cells", "The cleavage of B2 RuAl on (1 1 0), with Nb on Al sites"], "definition": "The guests lie in an ordered sheet at the cut. The work of separation is the energy to part the crystal at a cut, per unit area, and so is the sum of the two new faces' energies. The rigid one moves the two sides apart with no atom relaxed, and the traction is its slope with the opening. The relaxed work's change for each guest is the guest's energy on the new face less that in the crystal, which is the segregation energy in Rice and Wang's theory of embrittlement. A negative one weakens the crystal. The number of guests is fixed, as in a fast fracture, and every cell is neutral. The relaxed work takes them from their lowest form in the crystal to their lowest on a face, and the rigid one parts the crystal as it has relaxed around them. The rigid values are those of one cut. The cut one layer further along, or one that leaves the guests on the other half, can be weaker. Other defects of the same atoms in the crystal, such as an interstitial guest beside a vacancy, weren't searched, and may be lower. The z axis is the plane's normal, so a slab's upper face is (1 1 0).", "method": "r²SCAN in VASP 6.6.1 (a patched build), on 56 sites that are 14.8 Å thick, in a cell of 7.30 × 7.30 Å at 71°, with about 12.5 Å of vacuum once they're apart. The learned potential PET-MAD ranked the plane's cuts, of which r²SCAN's lowest was taken, and searched the clean faces for a reconstruction in this cell. It then relaxed the guest from the faces' outermost Al sites, and from each sort of Al site in the crystal, in 22 relaxations. r²SCAN relaxed the lowest forms, and every value and structure here is DFT's. In the crystal the plane's lattice and the cell's lean were held, and its height relaxed on the coarser mesh, so the traction at no opening isn't quite zero. Moments were tried with the guest in the crystal. In the guest's relaxations, the host's own atoms were given moments only on a face whose clean form has some. Proposed forms in which a layer peels off were left out, since in a metastable crystal they begin another phase. So were clean faces on which the search's heat or hard shakes had put an atom on another element's site, or sunk one metal below another, which takes diffusion. The slab's middle, with 8 of its atoms, was held as in the crystal. The rest was relaxed on 12 k-points, and the energy is on 32 k-points, with Methfessel–Paxton smearing of 0.2 eV and, where its faces differ, a dipole correction. A relaxation had that only if the slab has a gap and its two vacuum levels differ by over 1 eV. The closed cell has the same points in the plane, and its cut was opened by lengthening its third vector, with fewer points along that as it opens, which can move the curve's tail by up to 3% of the work. All values are from plane waves to 600 eV and the PAW datasets Ru_sv_GW, Al and Nb_sv_GW. Stresses were corrected for the basis's Pulay stress. Moments, parallel on each face, were tried on any d elements among the atoms that lose bonds. A magnetic state is given if it's over 4 meV lower, so where moments are just setting in, a traction can be too high by a few per cent of the peak. PBEsol, RPBE and r²SCAN+rVV10 repeated the key energies, and the traction at r²SCAN's peak, as single points on its structures, strained to their own lattices, but for r²SCAN+rVV10, which is on r²SCAN's. The other functionals had the starting moments of r²SCAN's magnetic states, and tried no others. Bader's charges are from critic2. Neighbours are listed out to 3.15 Å, or to 1.22 times the nearest one's distance if that is more, and gaps are those on the k-mesh. There is no spin–orbit coupling, zero-point motion or temperature.", "known_errors": "Values of this sort haven't been checked against measurements. In a few tests, a finer k-mesh, a thicker slab or single points in a second code, our DFT code, moved a guest's change in the relaxed work by about 0.01 eV, or under 1% of its cell's work. A harder search of 9 random cases moved none by over 0.01 eV. Those forms are included, but a face, or a guest on a site, may have a lower one too. The changes in the rigid work and the traction depend far more on the guest's form, and on how it lies to the cut: with N in AlN, two equally low forms give the first as 0.0 and −1.0 eV. ", "doubts": ["Some of these results are doubtful; see the notes after them."], "change_in_the_relaxed_work_eV_per_guest": {"r2SCAN": 0.33, "PBEsol": 0.31, "RPBE": 0.32, "r2SCAN+rVV10": 0.37}, "agreement_on_that_change": "The methods agree on the sign. They span 0.06 eV, or 18% of their mean size.", "change_in_the_relaxed_work_percent": {"r2SCAN": 2.2, "PBEsol": 2.0, "RPBE": 2.4, "r2SCAN+rVV10": 2.2}, "change_in_the_rigid_work_eV_per_guest": {"r2SCAN": 0.4, "PBEsol": 0.4, "RPBE": 0.4, "r2SCAN+rVV10": 0.45}, "change_in_the_peak_traction_percent": {"r2SCAN": 1.6, "PBEsol": 2.8, "RPBE": 2.9, "r2SCAN+rVV10": 1.8}, "agreement_on_the_traction's_change": "The methods agree on the sign. They span 1.3 percentage points, or 57% of their mean size.", "relaxed_work_of_separation_J_per_m2": {"with_guests": {"r2SCAN": 4.97, "PBEsol": 5.16, "RPBE": 4.22, "r2SCAN+rVV10": 5.55}, "clean": {"r2SCAN": 4.87, "PBEsol": 5.06, "RPBE": 4.12, "r2SCAN+rVV10": 5.44}}, "peak_traction_GPa": {"with_guests": {"r2SCAN": 35.9, "PBEsol": 35.9, "RPBE": 30.9, "r2SCAN+rVV10": 37.3}, "clean": {"r2SCAN": 35.3, "PBEsol": 34.9, "RPBE": 30.1, "r2SCAN+rVV10": 36.6}}, "cut": {"bonds_broken_in_the_cell": "16 Ru–Al of 2.58 Å, 8 Ru–Ru of 2.98 Å, 8 Al–Al of 2.98 Å", "outermost_atoms": "4 Ru + 4 Al on both faces", "gap_between_its_atomic_planes_ang": 2.11}, "perfect_crystal_r2SCAN": {"space_group": "Pm-3m (221)", "conventional_cell_to_which_the_indices_refer": {"a_ang": 2.981}, "atoms": [{"element": "Ru", "neighbours_ang": "8 Al at 2.582, 6 Ru at 2.981", "bader_charge_e": -2.05}, {"element": "Al", "neighbours_ang": "8 Ru at 2.582, 6 Al at 2.981", "bader_charge_e": 2.05}]}, "guest_in_the_crystal_r2SCAN": {"distance_from_the_cut's_middle_ang": 1.07, "neighbours_ang": "4 Ru at 2.620, 4 Ru at 2.632, 2 Al at 2.961, 4 Al at 3.004", "bader_charge_e": 1.34, "expansion_along_the_normal_ang": 0.06, "starts_on_the_coarser_mesh": [{"start": "one of the search's", "ended": "as the one given"}], "structure": {"cell_ang": [[5.962, -4.216, 0.0], [5.962, 4.216, 0.0], [0.0, -2.108, 14.818]], "atoms_ang": ["Ru 0.005 2.107 1.060", "Al -1.490 0.010 1.069", "Ru 0.000 4.222 3.182", "Al -1.490 2.111 3.183", "Ru 0.000 6.322 5.298", "Al -1.490 4.215 5.294", "Ru -0.004 8.432 7.398", "Al -1.490 6.324 7.407", "Ru -0.002 10.544 9.520", "Al -1.490 8.429 9.518", "Ru 0.018 12.649 11.604", "Al -1.490 10.529 11.633", "Ru 0.021 14.787 13.759", "Ru 2.963 2.106 1.098", "Al 1.489 -0.002 1.077", "Ru 2.983 4.211 3.181", "Al 1.469 2.109 3.203", "Ru 2.985 6.323 5.303", "Al 1.490 4.215 5.294", "Ru 2.981 8.433 7.404", "Al 1.490 6.324 7.407", "Ru 2.981 10.533 9.519", "Al 1.469 8.431 9.499", "Ru 2.976 12.648 11.642", "Al 1.489 10.541 11.624", "Ru 2.960 14.723 13.761", "Al 1.471 12.647 13.760", "Ru 5.980 2.106 1.098", "Al 4.471 -0.013 1.072", "Ru 5.960 4.211 3.181", "Al 4.471 2.107 3.192", "Ru 5.958 6.323 5.303", "Al 4.471 4.215 5.288", "Ru 5.962 8.433 7.404", "Al 4.471 6.325 7.413", "Ru 5.962 10.533 9.519", "Al 4.471 8.432 9.509", "Ru 5.967 12.648 11.642", "Al 4.471 10.552 11.629", "Ru 5.983 14.723 13.761", "Al 4.471 12.647 13.760", "Ru 8.937 2.107 1.060", "Al 7.454 -0.002 1.077", "Ru 8.943 4.222 3.182", "Al 7.474 2.109 3.203", "Ru 8.943 6.322 5.298", "Al 7.453 4.215 5.294", "Ru 8.947 8.432 7.398", "Al 7.453 6.324 7.407", "Ru 8.945 10.544 9.520", "Al 7.474 8.431 9.499", "Ru 8.925 12.649 11.604", "Al 7.454 10.541 11.624", "Ru 8.922 14.787 13.759", "Al 7.472 12.647 13.760", "Nb -1.490 12.647 13.760"]}}, "guest_on_a_face_r2SCAN": {"face": "upper", "height_over_the_host's_outermost_atom_ang": 0.0, "neighbours_ang": "2 Ru at 2.577, 4 Ru at 2.608, 2 Al at 2.973, 2 Al at 2.997", "bader_charge_e": 1.13, "moment_muB": -0.03, "work_function_eV": {"upper_face": 4.78, "lower_face": 4.8}, "moment_muB_per_cell": 1.71, "starts_on_the_coarser_mesh": [{"start": "one of the search's", "ended": "as the one given"}], "structure": {"cell_ang": [[5.962, -4.216, 0.0], [5.962, 4.216, 0.0], [0.0, 0.0, 25.1]], "atoms_ang": ["Ru 0.000 2.107 6.249", "Al -1.490 -0.001 6.297", "Ru 0.000 4.215 8.374", "Al -1.490 2.107 8.349", "Ru 0.002 6.322 10.455", "Al -1.490 4.215 10.470", "Ru 0.001 8.431 12.574", "Al -1.490 6.323 12.574", "Ru -0.003 10.548 14.692", "Al -1.490 8.431 14.679", "Ru -0.001 12.646 16.809", "Al -1.490 10.520 16.800", "Ru 0.032 14.764 18.910", "Ru 2.982 2.107 6.249", "Al 1.491 -0.001 6.296", "Ru 2.981 4.215 8.373", "Al 1.491 2.107 8.347", "Ru 2.980 6.323 10.455", "Al 1.492 4.215 10.469", "Ru 2.981 8.431 12.574", "Al 1.491 6.323 12.574", "Ru 2.985 10.529 14.692", "Al 1.476 8.431 14.671", "Ru 2.977 12.646 16.782", "Al 1.491 10.538 16.780", "Ru 2.950 14.744 18.910", "Al 1.483 12.646 18.905", "Ru 5.962 2.107 6.249", "Al 4.472 -0.001 6.298", "Ru 5.963 4.215 8.373", "Al 4.472 2.107 8.349", "Ru 5.963 6.323 10.455", "Al 4.472 4.215 10.465", "Ru 5.962 8.431 12.574", "Al 4.472 6.323 12.574", "Ru 5.959 10.529 14.692", "Al 4.472 8.431 14.690", "Ru 5.967 12.646 16.782", "Al 4.472 10.557 16.800", "Ru 5.994 14.744 18.910", "Al 4.472 12.646 18.867", "Ru 8.944 2.107 6.249", "Al 7.453 -0.001 6.296", "Ru 8.944 4.215 8.374", "Al 7.453 2.107 8.347", "Ru 8.942 6.322 10.455", "Al 7.452 4.215 10.469", "Ru 8.943 8.431 12.574", "Al 7.453 6.323 12.574", "Ru 8.947 10.548 14.692", "Al 7.468 8.431 14.671", "Ru 8.945 12.646 16.809", "Al 7.453 10.538 16.780", "Ru 8.911 14.764 18.910", "Al 7.461 12.646 18.905", "Nb -1.490 12.646 18.912"]}}, "clean_slab_r2SCAN": {"work_function_eV": 4.8, "moment_muB_per_cell": 2.61, "largest_move_from_the_crystal's_sites_ang": 0.04}, "rigid_opening_with_guests_r2SCAN": {"columns": ["opening_ang", "energy_J_per_m2", "traction_GPa", "largest_moment_muB"], "rows": ["0 | 0.0 | 0.02 | –", "0.25 | 0.395 | 27.6 | –", "0.45 | 1.037 | 35.3 | –", "0.55 | 1.393 | 35.9 | 0.24", "0.65 | 1.753 | 35.5 | –", "0.9 | 2.576 | 30.3 | 0.35", "1.4 | 3.753 | 17.4 | 0.35", "2.2 | 4.611 | 5.99 | 0.36", "apart | 5.005 | – | 0.35"]}, "rigid_opening_clean_r2SCAN": {"columns": ["opening_ang", "energy_J_per_m2", "traction_GPa", "largest_moment_muB"], "rows": ["0 | 0.0 | 0.04 | –", "0.25 | 0.389 | 27.1 | –", "0.45 | 1.019 | 34.6 | –", "0.53 | 1.299 | 35.3 | –", "0.65 | 1.712 | 34.2 | 0.27", "0.9 | 2.511 | 29.4 | 0.34", "1.4 | 3.653 | 16.9 | 0.35", "2.2 | 4.492 | 5.88 | 0.33", "apart | 4.876 | – | 0.32"]}, "notes_on_the_results": {"doubts": ["From either of two starts, a single point for PBEsol's value kept under half the moments of the state that it repeats, so it may be another magnetic state's.", "From either of two starts, a single point for RPBE's value kept under half the moments of the state that it repeats, so it may be another magnetic state's.", "A trial of moments didn't converge, so a lower magnetic state may have been missed.", "r²SCAN gave the host's atoms at the faces moments of up to 0.35 μB, though the crystal isn't a magnet. It tends to overstate metals' magnetism."]}, "run_times": ["r²SCAN relaxation of the crystal, in VASP (2 atoms): 242 s on 16 vCPUs (AMD EPYC).", "a search of cuts and their faces on the learned potential PET-MAD (14 atoms): 96 s on 16 vCPUs (AMD EPYC).", "r²SCAN relaxation of a slab, in VASP, 2 runs (14 atoms): 678 to 755 s each on 16 vCPUs (AMD EPYC, Intel Xeon).", "r²SCAN relaxation of a slab, from a shake, in VASP (14 atoms): 1,520 s on 16 vCPUs (AMD EPYC).", "a search of faces in a wider cell on the learned potential PET-MAD (56 atoms): 302 s on 16 vCPUs (AMD EPYC).", "r²SCAN relaxation of a slab, in VASP, 3 runs (56 atoms): 4,438 to 11,807 s each on 32 vCPUs (AMD EPYC, Intel Xeon).", "r²SCAN relaxation of a slab, from a shake, in VASP (56 atoms): 13,866 s on 32 vCPUs (AMD EPYC).", "a search of a guest's sites on the learned potential PET-MAD (56 atoms): 57 s on 16 vCPUs (Intel Xeon).", "r²SCAN single point of the closed cell, in VASP, 3 runs (56 atoms): 1,090 to 2,131 s each on 32 vCPUs (AMD EPYC, Intel Xeon).", "r²SCAN single point of a slab, in VASP, 6 runs (56 atoms): 4,129 to 11,036 s each on 32 vCPUs (AMD EPYC, Intel Xeon).", "r²SCAN single point of a partly opened cut, in VASP, 14 runs (56 atoms): 1,741 to 28,822 s each on 32 vCPUs (AMD EPYC, Intel Xeon).", "PBEsol relaxation of the crystal, in VASP (2 atoms): 28 s on 16 vCPUs (AMD EPYC).", "PBEsol single point of the closed cell, in VASP, 2 runs (56 atoms): 920 to 1,534 s each on 32 vCPUs (AMD EPYC).", "PBEsol single point of a slab, in VASP, 8 runs (56 atoms): 2,849 to 9,659 s each on 32 vCPUs (AMD EPYC, Intel Xeon).", "PBEsol single point of a partly opened cut, in VASP, 3 runs (56 atoms): 1,486 to 5,853 s each on 32 vCPUs (AMD EPYC).", "RPBE relaxation of the crystal, in VASP (2 atoms): 31 s on 16 vCPUs (AMD EPYC).", "RPBE single point of the closed cell, in VASP, 2 runs (56 atoms): 760 to 1,463 s each on 32 vCPUs (Intel Xeon).", "RPBE single point of a slab, in VASP, 8 runs (56 atoms): 4,161 to 12,694 s each on 32 vCPUs (AMD EPYC, Intel Xeon).", "RPBE single point of a partly opened cut, in VASP, 3 runs (56 atoms): 1,496 to 5,169 s each on 32 vCPUs (AMD EPYC, Intel Xeon).", "r²SCAN+rVV10 single point of the closed cell, in VASP, 2 runs (56 atoms): 1,749 to 1,974 s each on 32 vCPUs (AMD EPYC, Intel Xeon).", "r²SCAN+rVV10 single point of a slab, in VASP, 6 runs (56 atoms): 3,779 to 8,675 s each on 32 vCPUs (AMD EPYC, Intel Xeon).", "r²SCAN+rVV10 single point of a partly opened cut, in VASP, 2 runs (56 atoms): 1,692 to 13,336 s each on 32 vCPUs (AMD EPYC, Intel Xeon).", "r²SCAN relaxation of the crystal with its guest, in VASP (56 atoms): 4,178 s on 32 vCPUs (AMD EPYC).", "r²SCAN trial of moments, in VASP (56 atoms): 2,649 s on 32 vCPUs (Intel Xeon)."]}